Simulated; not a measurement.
{"material": "C2/c Li₃TaO₄(001) on I-42d MgGeAs₂(001)", "family": "junctions of semiconductors and insulators", "design": {"substrate": "MgGeAs2", "film": "Li3TaO4", "fit": 1}, "method": "One abrupt interface between two stoichiometric slabs in vacuum, at 0 K, with the film strained to the substrate. Indices are on the axes of each space group's standard setting. Each crystal was relaxed beforehand in r²SCAN+rVV10 in VASP. The learned potential PET-MAD ranked its faces and endings, and with D3 chose the arrangement, and but for magnetic metals and some other magnets set the film's thinning and inner displacements and each slab's far face, which DFT holds as they are. r²SCAN+rVV10 in our DFT code (PAW, 480 eV, dipole correction) relaxed up to 6 Å on each side of the interface, and the same atoms of each slab alone, for up to three pairs of endings. The values are those of the pair with the highest work of separation less the cost of its two cuts, which is the potential's less what the bare slabs gain in DFT. Band edges are those of the unstrained bulk crystals in HSE06, plus any spin–orbit shift from r²SCAN in VASP, lined up by the atoms' potentials in each slab's middle, and followed to the interface along any field there.", "check_against_measurements": {"summary": "The valence offsets were compared with published measurements on 103 pairs, whatever face was measured, and the conduction offsets on 40, many of them derived from measured gaps. They were 0.91 and 0.93 eV off (root mean square). Half of the valence offsets were within 0.38 eV, but 19 missed by over 1 eV, and the worst by 3.9 eV. Sorted afterwards, those with a face that is said to be made neutral by a partly filled plane, or with a warning of a field, did no better than predicting no change, and those with a gap of over 6 eV were about 1.2 eV off. The work and the dipole are unchecked. About a fifth of the library was added after this comparison: most of its magnets, ordered alloys and semimetals, every crystal of over 24 atoms, and those with Pr, Nd or a noble gas.", "properties": {"valence offset": {"bar": "missed, with a mean error in a change of 0.92 eV, against a bar of 0.35 and 1.76 for predicting no change", "least_change_taken_as_resolved": "0.95 eV"}, "conduction offset": {"bar": "missed, with a mean error in a change of 0.70 eV, against a bar of 0.35 and 1.42 for predicting no change", "least_change_taken_as_resolved": "0.95 eV"}}}, "known_limit": "Our DFT code often warns that a k-mesh, which is shifted off Γ, lacks the crystal's symmetry. For 107 bulk crystals with that warning, the HSE06 gaps were within 0.1 eV of VASP's. Its effect on the slabs is untested.", "warnings": ["Only those faces of Li₃TaO₄ that have small cells were tried, so it may have one of lower energy.", "Nothing tests how far the two crystals would react in time, or whether this interface could be grown. Other faces, endings or oxygen contents can give very different values."], "caution": "Some of these results are doubtful; see the notes after them.", "substrate": {"formula": "MgGeAs2", "space_group": "I-42d", "lattice_lengths_A": [5.944, 5.944, 11.071], "face": "(001)", "cells_in_the_ending": 1, "outer_planes_before_relaxing": "As, MgGe at 1.4 Å, As₂ at 2.8 Å (the cut goes through a plane of As₂, and leaves it partly filled, with As)", "on_the_relaxed_bare_face": "each element's outermost atom lies at a depth of 0.0 Å for As, 1.2 Å for Mg and 1.6 Å for Ge", "hse06_gap_eV": 1.51, "r2scan_rvv10_gap_without_spin_orbit_coupling_eV": 1.25, "spin_orbit_coupling_included": true, "bare_ionisation_energy_eV": 5.52, "bare_electron_affinity_eV": 4.0}, "film": {"formula": "Li3TaO4", "space_group": "C2/c", "lattice_lengths_A": [8.431, 8.459, 9.246], "face": "(001)", "cells_in_the_ending": 1, "outer_planes_before_relaxing": "Li₃TaO₄, Li₃TaO₄ at 2.2 Å", "on_the_relaxed_bare_face": "each element's outermost atom lies at a depth of 0.0 Å for O, 0.2 Å for Li and 0.5 Å for Ta", "note": "The lattice lengths are the unstrained crystal's, and the bare levels the strained film's.", "hse06_gap_eV": 6.16, "r2scan_rvv10_gap_without_spin_orbit_coupling_eV": 5.12, "spin_orbit_coupling_included": true, "bare_ionisation_energy_eV": 7.69, "bare_electron_affinity_eV": 1.54}, "fit": "1 cell of Li₃TaO₄(001) on 1 of MgGeAs₂(001), with [110] along [100], in 35.3 Å² and 112 atoms; the film is strained by −0.3% and −0.6% in the plane and +0.6% along its normal", "values": {"valence_offset_eV": -4.23, "conduction_offset_eV": 0.41, "work_of_separation_J_per_m2": 0.84, "shortest_distance_across_A": 2.02, "interface_dipole_eV": -2.05, "alignment": "straddling (type I), with the lower conduction edge in MgGeAs₂ and the higher valence edge in MgGeAs₂"}, "standard_errors": {}, "definitions": {"valence_offset_eV": "The film's valence edge less the substrate's.", "conduction_offset_eV": "The film's conduction edge less the substrate's.", "work_of_separation_J_per_m2": "The energy to part the interface into two relaxed slabs, with the film still strained.", "shortest_distance_across_A": "The shortest distance between an atom of the substrate and one of the film.", "interface_dipole_eV": "How far joining raises the film's levels against the substrate's, from where a common vacuum level puts them."}, "search": ["the learned potential PET-MAD, with D3's dispersion, relaxed 128 placings of 2 pairs of endings, and has a work of separation of 0.86 J/m² for this one", "MgGeAs₂ ends, before relaxing and in one cell of its face, in As, MgGe at 1.4 Å, As₂ at 2.8 Å (the cut goes through a plane of As₂, and leaves it partly filled, with As)", "Li₃TaO₄ ends, before relaxing and in one cell of its face, in Li₃TaO₄, Li₃TaO₄ at 2.2 Å"], "other_endings": ["in the same DFT with Li₃TaO₄ ending in Li₃TaO₄, Li₃TaO₄ at 2.1 Å, which ranks 0.10 J/m² behind: valence offset −4.28 eV, conduction offset +0.37 eV, dipole −2.08 eV and work of separation 0.73 J/m², with a bare ionisation energy of 7.71 eV for Li₃TaO₄ and O–Mg nearest across (its joined cell's furthest atom, of As, moved 1.17 Å)"], "bonding": "shortest distance across 2.02 Å (O–As, the film's atom first); contacts within 1.17 times their covalent radii and 0.7 Å of both atoms' shortest: O–As 2.8 per nm² at 2.02 Å, O–Mg 2.8 per nm² at 2.04 Å, Ta–As 2.8 per nm² at 2.60 Å, Li–Ge 2.8 per nm² at 2.81 Å", "structure": {"cell_A": [[5.944, 0.0, 0.0], [0.0, 5.944, 0.0], [0.0, 0.0, 56.0]], "symbols": "As Mg Ge As As Mg Ge As As Mg Ge As As Mg Ge As As Mg Ge As As Mg Ge As As Mg Ge As As Mg Ge As Li O O Li Ta O Li O O Li O Ta Li O O Li Li O O Li Ta O Li O O Li O Ta Li O O Li Li O O Li Ta O Li O O Li O Ta Li O O Li Li O O Li Ta O Li O O Li O Ta Li O O Li Li O O Li Ta O Li O O Li O Ta Li O O Li", "substrate_atoms": 32, "positions_from_the_learned_potential_A": [[3.68, 4.07, 6.65], [5.73, 3.31, 7.99], [3.32, 5.51, 8.36], [1.44, 4.6, 9.54], [4.55, 1.36, 9.43], [2.98, 2.93, 10.87], [0.0, 0.03, 10.94], [1.34, 1.49, 12.3], [4.61, 4.46, 12.3], [2.97, 0.0, 13.68], [0.0, 2.97, 13.68], [4.46, 1.63, 15.06], [1.49, 4.31, 15.06], [0.0, 0.0, 16.45], [2.97, 2.97, 16.45], [4.31, 4.46, 17.83], [1.63, 1.49, 17.83], [0.0, 2.97, 19.22], [2.97, 0.0, 19.22], [1.49, 4.61, 20.6], [4.46, 1.34, 20.6], [2.97, 2.97, 21.98], [0.0, 0.0, 21.98], [1.35, 1.51, 23.31], [4.6, 4.44, 23.39], [2.9, 5.94, 24.73], [0.03, 2.93, 24.75], [4.46, 1.6, 26.1], [1.38, 4.4, 26.18], [5.39, 5.5, 27.68], [3.37, 3.44, 27.31], [2.18, 1.6, 28.4], [5.2, 5.3, 49.14], [0.37, 0.98, 49.32], [3.66, 3.49, 49.35], [2.19, 4.78, 49.05], [5.15, 2.4, 48.86], [0.53, 3.73, 48.92], [2.09, 2.12, 49.11], [3.62, 0.78, 48.84], [4.97, 2.18, 46.98], [0.59, 0.6, 46.98], [2.15, 5.18, 46.97], [3.53, 0.49, 46.94], [0.62, 3.95, 46.9], [4.99, 5.25, 46.84], [2.16, 2.1, 46.8], [3.55, 3.66, 46.74], [5.03, 2.17, 44.89], [3.48, 0.81, 44.94], [0.66, 3.61, 44.88], [5.27, 5.18, 44.84], [1.88, 2.18, 44.83], [0.63, 0.77, 44.77], [1.98, 5.15, 44.72], [3.47, 3.61, 44.73], [2.18, 2.25, 42.87], [3.65, 0.7, 42.86], [4.98, 5.11, 42.82], [3.77, 3.67, 42.77], [0.34, 0.69, 42.76], [5.01, 2.26, 42.71], [2.15, 5.06, 42.66], [0.61, 3.68, 42.66], [2.08, 2.2, 40.8], [3.48, 3.76, 40.8], [0.64, 0.62, 40.75], [5.04, 1.94, 40.7], [2.08, 5.36, 40.69], [3.48, 0.67, 40.65], [5.06, 5.25, 40.61], [0.67, 3.75, 40.59], [2.0, 5.07, 38.73], [3.56, 3.58, 38.71], [5.13, 2.21, 38.67], [0.59, 3.47, 38.63], [3.57, 0.94, 38.62], [2.03, 2.26, 38.57], [5.14, 5.07, 38.52], [0.6, 0.68, 38.52], [2.07, 5.14, 36.66], [0.53, 3.76, 36.66], [3.61, 0.62, 36.61], [2.33, 2.19, 36.56], [4.85, 5.16, 36.55], [3.64, 3.72, 36.5], [4.96, 2.18, 36.46], [0.49, 0.62, 36.45], [5.15, 5.23, 34.58], [0.7, 3.67, 34.63], [2.04, 2.11, 34.52], [0.79, 0.69, 34.5], [3.34, 3.66, 34.5], [2.03, 5.22, 34.42], [5.14, 2.08, 34.37], [3.58, 0.72, 34.46], [5.04, 5.16, 32.66], [0.5, 0.76, 32.51], [3.65, 3.61, 32.48], [2.11, 4.93, 32.43], [5.07, 2.38, 32.4], [0.53, 3.64, 32.32], [2.11, 2.26, 32.42], [3.67, 0.74, 32.25], [4.96, 2.14, 30.46], [0.64, 0.62, 30.51], [2.28, 5.12, 30.41], [3.58, 0.53, 30.29], [0.85, 3.66, 30.34], [5.07, 5.46, 29.68], [2.1, 2.06, 30.32], [3.51, 3.54, 30.24]], "relaxed_positions_A": [[3.68, 4.07, 6.65], [5.73, 3.31, 7.99], [3.32, 5.51, 8.36], [1.44, 4.6, 9.54], [4.55, 1.36, 9.43], [2.98, 2.93, 10.87], [0.0, 0.03, 10.94], [1.34, 1.49, 12.3], [4.61, 4.46, 12.3], [2.97, 0.0, 13.68], [0.0, 2.97, 13.68], [4.46, 1.63, 15.06], [1.49, 4.31, 15.06], [0.0, 0.0, 16.45], [2.97, 2.97, 16.45], [4.31, 4.46, 17.83], [1.63, 1.49, 17.83], [0.0, 2.97, 19.22], [2.97, 0.0, 19.22], [1.49, 4.61, 20.6], [4.46, 1.34, 20.6], [2.97, 2.97, 21.98], [0.0, 0.0, 21.98], [1.35, 1.51, 23.32], [4.59, 4.44, 23.39], [2.9, 5.95, 24.72], [0.03, 2.94, 24.75], [4.46, 1.58, 26.11], [1.38, 4.39, 26.19], [5.43, 5.55, 27.69], [3.37, 3.43, 27.32], [2.2, 1.57, 28.4], [5.22, 5.3, 49.19], [0.39, 0.97, 49.36], [3.68, 3.48, 49.4], [2.21, 4.78, 49.1], [5.17, 2.4, 48.91], [0.55, 3.72, 48.97], [2.11, 2.12, 49.16], [3.64, 0.78, 48.88], [5.0, 2.18, 47.02], [0.61, 0.6, 47.03], [2.17, 5.18, 47.02], [3.55, 0.49, 46.98], [0.64, 3.95, 46.94], [5.01, 5.25, 46.89], [2.18, 2.1, 46.84], [3.57, 3.66, 46.79], [5.06, 2.17, 44.94], [3.5, 0.81, 44.98], [0.68, 3.61, 44.93], [5.3, 5.17, 44.89], [1.9, 2.18, 44.88], [0.66, 0.77, 44.82], [2.01, 5.15, 44.76], [3.49, 3.61, 44.77], [2.2, 2.25, 42.91], [3.67, 0.7, 42.9], [5.0, 5.1, 42.87], [3.79, 3.67, 42.81], [0.37, 0.69, 42.81], [5.03, 2.26, 42.76], [2.17, 5.06, 42.71], [0.63, 3.68, 42.71], [2.1, 2.2, 40.84], [3.5, 3.76, 40.84], [0.66, 0.62, 40.79], [5.07, 1.94, 40.74], [2.11, 5.35, 40.74], [3.5, 0.67, 40.69], [5.08, 5.25, 40.65], [0.69, 3.75, 40.64], [2.03, 5.07, 38.77], [3.59, 3.58, 38.75], [5.16, 2.21, 38.72], [0.61, 3.46, 38.67], [3.59, 0.94, 38.66], [2.06, 2.26, 38.61], [5.17, 5.07, 38.57], [0.62, 0.68, 38.57], [2.09, 5.14, 36.7], [0.55, 3.76, 36.7], [3.63, 0.62, 36.65], [2.35, 2.19, 36.6], [4.88, 5.16, 36.59], [3.66, 3.72, 36.54], [4.99, 2.18, 36.51], [0.52, 0.62, 36.5], [5.17, 5.22, 34.64], [0.71, 3.67, 34.62], [2.06, 2.11, 34.57], [0.82, 0.7, 34.53], [3.36, 3.65, 34.53], [2.05, 5.22, 34.48], [5.17, 2.07, 34.42], [3.61, 0.71, 34.46], [5.05, 5.15, 32.69], [0.53, 0.75, 32.56], [3.67, 3.61, 32.55], [2.14, 4.91, 32.45], [5.08, 2.38, 32.42], [0.55, 3.62, 32.38], [2.13, 2.25, 32.41], [3.71, 0.75, 32.31], [5.0, 2.13, 30.5], [0.64, 0.65, 30.5], [2.32, 5.08, 30.46], [3.58, 0.5, 30.32], [0.88, 3.63, 30.36], [5.09, 5.46, 29.7], [2.15, 2.04, 30.37], [3.56, 3.52, 30.12]], "largest_force_eV_per_A": 0.046}, "notes_on_the_results": {"warnings": ["MgGeAs₂'s bare levels, and so the dipole, are those of its partly filled plane, and may be far from a real surface's. So may the line-up, where the crystals hardly bond.", "The crystals have begun to react or mix, and the values include that. These atoms have lost at least half of their shortest bonds to their own crystal, and are bonded to the other: 1 As of MgGeAs₂ (from Mg to O) and 1 O of Li₃TaO₄ (from Li to Mg)."]}, "run_times": ["structure search with the learned potential PET-MAD and D3 (112 atoms): 597 s on 16 vCPUs (AMD EPYC).", "r²SCAN+rVV10 potentials and edges of a bulk crystal in our DFT code, 2 runs (8 to 32 atoms): 6 to 25 s each on 16 vCPUs (AMD EPYC).", "HSE06 band edges of a bulk crystal in our DFT code (8 atoms): 21 s on 16 vCPUs (AMD EPYC).", "HSE06 band edges of a bulk crystal in our DFT code (32 atoms): 13 s on 60 vCPUs (AMD EPYC).", "r²SCAN+rVV10 relaxation of a slab in our DFT code, 5 runs (32 to 112 atoms): 52 to 817 s each on 16 vCPUs (AMD EPYC, Intel Xeon).", "r²SCAN+rVV10 single point of a slab in our DFT code, 5 runs (32 to 112 atoms): 24 to 212 s each on 16 vCPUs (AMD EPYC, Intel Xeon)."]}